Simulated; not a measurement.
{"formula": "Ba2RhNbO6", "space_group": "P6_3/mmc", "property": "phonon spectrum", "method": {"name": "harmonic phonons by finite displacements in r²SCAN", "program": "The DFT code for the forces and phonopy 4.13 for the interpolation, with our own scripts for the force constants and sums", "known_error": "In our tests of r²SCAN on insulators without moments, the highest optical frequency at Γ, without any longitudinal shift, was typically 1.3% from the measured one (91 crystals) and the entropy at 298 K 1.2% (62), with nine in ten within about 6 and 4%, but one soft polar mode was 30% too low."}, "notes": ["The force constants are from frozen waves at 4 distinct wavevectors, on a superlattice that is at least 11 Å across.", "The LO–TO splitting is from Born charges and ε∞ found by perturbation theory with r²SCAN.", "The sums over the modes are given whether or not the crystal survives to each temperature, and leave out anharmonicity and thermal expansion.", "An instability between the calculated wavevectors could be missed, as could a weak one to a uniform strain.", "The Debye temperature is that of a Debye spectrum with the same mean frequency, and can lie far from the usual one, which rests on the sound waves.", "The dispersion's lines are in the reciprocal axes of the conventional cell, and run from Γ up to the wave that doubles the primitive cell. A point with * is interpolated, which is least sure for the lowest branches, and can make a real mode imaginary. At ζ = 0 the longitudinal modes have their shift for that direction. Only the lowest and the highest modes are listed, and … stands for the rest.", "The remaining notes are on the crystal's structure and ground state.", "In our tests on compounds of Rh, Ir, Pd, Pt or Au with oxygen or a halogen, the gap in r²SCAN was typically 30 to 50% narrower than HSE06's, which may itself be too wide."], "structure": {"cell": {"a": 5.76, "c": 19.134}, "sites": [["Ba", "2a", 0, 0, 0], ["Ba", "2c", "1/3", "2/3", 0.25], ["Ba", "4f", "1/3", "2/3", 0.639], ["Rh", "4e", 0, 0, 0.1795], ["Nb", "4f", "1/3", "2/3", 0.0631], ["O", "6g", 0.5, 0, 0], ["O", "6h", 0.8485, 0.697, 0.25], ["O", "12k", 0.1713, 0.3426, 0.1191]], "relaxed_in": "r²SCAN", "starting_structure": "a guess, made by putting other elements into another crystal's structure, and relaxing or resizing it with learned potentials"}, "values": {"has_imaginary_modes": false, "highest_frequency_cm-1": 811, "optical_frequencies_at_gamma_cm-1": [45, 45, 61, 61, 80, 82, 88, 88, 88, 90, 90, 95, 99, 99, 99, 102, 105, 105, 107, 108, 108, 119, 119, 125, 125, 125, 131, 133, 133, 137, 137, 143, 144, 144, 145, 145, 153, 166, 174, 202, 202, 208, 217, 217, 230, 230, 235, 243, 246, 246, 248, 280, 280, 282, 282, 285, 286, 290, 290, 292, 292, 299, 312, 319, 319, 320, 320, 336, 349, 356, 356, 356, 370, 370, 372, 372, 385, 385, 403, 407, 407, 407, 409, 409, 421, 424, 437, 451, 451, 451, 451, 487, 492, 492, 506, 506, 510, 510, 523, 523, 545, 588, 588, 607, 655, 655, 655, 655, 665, 665, 665, 665, 719, 768, 771, 810, 811], "frequencies_at_zone_boundary_cm-1": {"A": [27, 27, 27, 27, 52, 52, 75, 75, 75, 75, 90, 90, 96, 96, 96, 96, 100, 100, 106, 106, 107, 107, 107, 107, 122, 122, 122, 122, 132, 132, 132, 132, 138, 138, 142, 142, 147, 147, 147, 147, 183, 183, 205, 205, 208, 208, 208, 208, 240, 240, 240, 240, 269, 269, 269, 269, 282, 282, 282, 282, 291, 291, 291, 291, 308, 308, 319, 319, 319, 319, 343, 343, 361, 361, 361, 361, 381, 381, 381, 381, 406, 406, 408, 408, 408, 408, 412, 412, 433, 433, 451, 451, 451, 451, 497, 497, 497, 497, 519, 519, 519, 519, 544, 544, 588, 588, 655, 655, 655, 655, 665, 665, 665, 665, 718, 718, 769, 769, 810, 810], "M": [69, 70, 72, 72, 77, 80, 85, 85, 90, 91, 93, 95, 96, 96, 96, 99, 99, 99, 101, 102, 110, 116, 117, 125, 127, 132, 133, 139, 141, 146, 148, 150, 160, 163, 171, 178, 187, 189, 195, 198, 204, 204, 211, 211, 219, 225, 230, 233, 233, 238, 240, 245, 246, 256, 258, 259, 273, 273, 276, 282, 284, 294, 300, 306, 317, 320, 321, 337, 337, 345, 355, 358, 361, 363, 364, 365, 367, 375, 378, 380, 384, 388, 407, 409, 414, 420, 420, 424, 447, 451, 452, 456, 461, 463, 489, 491, 493, 505, 506, 519, 519, 530, 533, 542, 543, 556, 576, 588, 655, 656, 666, 666, 675, 680, 720, 729, 776, 781, 794, 796], "L": [69, 69, 72, 72, 78, 78, 85, 85, 91, 91, 93, 93, 96, 96, 97, 97, 100, 100, 101, 101, 111, 111, 124, 124, 130, 130, 137, 137, 140, 140, 152, 152, 156, 156, 177, 177, 189, 189, 191, 191, 208, 208, 218, 218, 219, 219, 228, 228, 236, 236, 248, 248, 252, 252, 253, 253, 270, 270, 279, 279, 289, 289, 311, 311, 314, 314, 328, 328, 338, 338, 359, 359, 364, 364, 366, 366, 372, 372, 376, 376, 386, 386, 407, 407, 418, 418, 422, 422, 452, 452, 454, 454, 460, 460, 490, 490, 496, 496, 515, 515, 523, 523, 538, 538, 549, 549, 583, 583, 656, 656, 666, 666, 677, 677, 725, 725, 778, 778, 795, 795]}, "dispersion_cm-1": {"(ζ, 0, 0)": {"ζ = 0": [0, 0, 0, 45, 45, 61, 61, 80, 82, 88, 88, 89, 90, 90, 95, 99, 99, 99, 102, 105, 107, "…", 737, 768, 771, 810, 811], "ζ = 1/4*": [51, 52, 62, 66, 68, 71, 76, 80, 88, 88, 91, 92, 92, 93, 101, "…", 734, 774, 777, 802, 804], "ζ = 1/2": [69, 70, 72, 72, 77, 80, 85, 85, 90, 91, 93, 95, 96, 96, 96, 99, "…", 729, 776, 781, 794, 796]}, "(ζ, ζ, 0)": {"ζ = 0": [0, 0, 0, 45, 45, 61, 61, 80, 82, 88, 88, 89, 90, 90, 95, 99, 99, 99, 102, 105, 107, "…", 737, 768, 771, 810, 811], "ζ = 1/3*": [71, 71, 71, 71, 72, 76, 85, 85, 89, 93, 93, 94, 95, 96, 96, 96, 106, 106, 109, 109, 110, 110, 117, "…", 683, 719, 731, 784, 784, 788, 788], "ζ = 1/2": [69, 70, 72, 72, 77, 80, 85, 85, 90, 91, 93, 95, 96, 96, 96, 99, "…", 729, 776, 781, 794, 796]}, "(0, 0, ζ)": {"ζ = 0": [0, 0, 0, 45, 45, 61, 61, 82, 88, 88, 88, 90, 90, 91, 99, 99, 99, 102, 105, 105, 105, 107, 108, 108, "…", 719, 768, 771, 810, 811], "ζ = 1/4*": [14, 14, 27, 39, 39, 66, 66, 73, 83, 83, 89, 91, 93, 93, 98, 98, 99, 101, 105, 106, 106, 107, "…", 719, 769, 770, 810, 811], "ζ = 1/2": [27, 27, 27, 27, 52, 52, 75, 75, 75, 75, 90, 90, 96, 96, 96, 96, 100, 100, 106, 106, 107, 107, 107, 107, 122, 122, 122, 122, 132, 132, 132, 132, 138, 138, 142, 142, 147, 147, 147, 147, 183, 183, 205, 205, "…", 655, 655, 655, 655, 665, 665, 665, 665, 718, 718, 769, 769, 810, 810]}}, "density_of_states": {"bin_width_cm-1": 50, "percent_of_modes": [0, 12, 14, 8, 8, 9, 8, 8, 7, 6, 6, 3, 0, 5, 2, 3, 1]}, "mean_frequency_cm-1": 319, "mean_frequency_by_element_cm-1": {"Ba": 101, "Rh": 256, "Nb": 258, "O": 412}, "debye_temperature_of_the_mean_frequency_K": 612, "widest_gap_cm-1": 34, "branch_groups": [{"branches": 94, "range_cm-1": [0, 466], "kinetic_energy_percent": {"O": 51, "Ba": 26, "Nb": 12, "Rh": 12}}, {"branches": 20, "range_cm-1": [482, 683], "kinetic_energy_percent": {"O": 93}}, {"branches": 2, "range_cm-1": [717, 737], "kinetic_energy_percent": {"O": 93}}, {"branches": 4, "range_cm-1": [768, 811], "kinetic_energy_percent": {"O": 98}}], "zero_point_energy_meV_per_atom": 59.3, "vibrational_free_energy_meV_per_atom": {"50 K": 59, "100 K": 57, "200 K": 46, "298 K": 26, "600 K": -70, "1000 K": -255}, "vibrational_entropy_J_per_K_mol_atoms": {"50 K": 1.8, "100 K": 6.3, "200 K": 15.2, "298 K": 22.5, "600 K": 37.9, "1000 K": 50.1}, "isochoric_heat_capacity_J_per_K_mol_atoms": {"50 K": 4.0, "100 K": 9.4, "200 K": 16.4, "298 K": 19.9, "600 K": 23.4, "1000 K": 24.4}, "isochoric_specific_heat_at_298_K_J_per_g_K": 0.352, "mean_on_site_force_constant_N_per_m": {"Ba": 96, "Rh": 500, "Nb": 457, "O": 190}, "rms_displacement_along_one_axis_at_298_K_Å": {"Ba": 0.082, "Rh": 0.053, "Nb": 0.055, "O": 0.083}, "rms_displacement_along_one_axis_at_0_K_Å": {"Ba": 0.036, "Rh": 0.029, "Nb": 0.03, "O": 0.057}, "rms_displacement_by_axis_at_298_K_Å": {"Ba": {"c": 0.088, "perpendicular to c": 0.079}, "Rh": {"c": 0.051, "perpendicular to c": 0.054}, "Nb": {"c": 0.054, "perpendicular to c": 0.055}, "O": {"c": 0.083, "perpendicular to c": 0.083}}}, "ground_state": {"method": "r²SCAN", "program": "dft", "energy_above_hull_meV_per_atom": 0, "magnetic_order": "none"}, "notes_on_the_results": {"notes": ["The optical frequencies at Γ are without the shift of the longitudinal modes, which takes none above the highest.", "The zone's boundary is listed only where a wave doubles the cell. The softest mode there has 51% of its kinetic energy on Ba, 17% on Nb, 17% on O and 16% on Rh, and moves the atoms mostly perpendicular to c."]}, "run_times": {"this_property": ["r²SCAN single point, 67 runs: from 28 s (40 atoms, 72 k-points) to 4.0 min (80 atoms, 36 k-points) on 16 vCPUs, summing to 2.1 h.", "r²SCAN DFPT permittivity and Born charges with their ground state (40 atoms, 50 k-points, further k-points of its own for the field's response): 64 s on 16 vCPUs (Intel Xeon).", "phonopy, phonon spectrum and thermal properties from given force constants (40 atoms): 7 s on 4 vCPUs (AMD EPYC).", "phonopy, phonon density of states from given force constants (40 atoms): 4 s on 4 vCPUs (AMD EPYC).", "phonopy, phonon dispersion from given force constants (40 atoms): 2 s on 4 vCPUs (AMD EPYC).", "Together these used 35 vCPU-hours."]}}